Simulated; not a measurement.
{"material": "amorphous Si₄₈Mg₃₉Ta₁₃ oxide", "family": "silicate, aluminate and oxynitride glasses", "design": {"Al": 0, "Mg": 39, "Sr": 0, "La": 0, "Y": 0, "Sc": 0, "Ta": 13, "Ti": 0, "nitrogen": 0}, "nominal_atomic_percent": {"Si": 17.94, "Mg": 14.58, "Ta": 4.86, "O": 62.62}, "method": "One small cell of this glass, which a learned potential quenched from the melt. r²SCAN in the DFT code relaxed the atoms without spin, in a cell whose volume the potential had set, and HSE06 was run on the result. A gap lies between a cell's highest filled and lowest empty levels at Γ, so tail and defect states count. The formation energy is from the elements' crystals and O₂ and N₂ molecules, with no correction. The quench is many orders of magnitude faster than any real melt's, and the glass has no hydrogen or pores, so a deposited film may be denser or lighter. This composition may crystallise or unmix when it is really melted.", "check_against_measurements": "None of these values has been checked against measurements.", "atoms_in_the_cell": {"Mg": 12, "O": 50, "Si": 14, "Ta": 4}, "shows_crystalline_order": false, "formation_energy_ev_per_atom": -2.909, "r2scan_gap_ev": 3.176, "hse06_gap_ev": 4.373, "relaxation": {"converged": true, "steps": 7, "energy_change_ev": -0.166, "largest_force_left_ev_per_angstrom": 0.053}, "structure_from_the_learned_potential": {"cubic_cell_side_angstrom": 10.231, "positions_angstrom": {"Mg": [[3.856, 4.556, 4.973], [0.131, 4.655, 8.1], [9.464, 8.376, 7.057], [3.629, 4.428, 8.006], [3.927, 0.939, 0.733], [0.525, 3.333, 4.502], [4.761, 4.292, 1.804], [6.23, 1.718, 8.019], [8.954, 2.559, 9.446], [6.125, 9.282, 1.968], [7.708, 1.155, 3.923], [6.014, 9.697, 6.123]], "O": [[5.914, 0.526, 3.39], [1.855, 4.684, 8.943], [1.728, 7.072, 3.496], [6.648, 8.102, 9.127], [2.328, 7.756, 6.135], [9.655, 4.03, 5.998], [2.071, 9.499, 4.09], [7.146, 1.894, 9.77], [4.024, 5.817, 6.606], [7.918, 6.594, 0.698], [7.026, 4.099, 1.13], [5.248, 2.285, 1.288], [1.719, 5.143, 1.572], [4.849, 8.279, 5.706], [1.644, 6.961, 10.059], [7.228, 1.18, 6.085], [0.735, 1.02, 2.483], [1.828, 1.793, 4.713], [1.232, 9.248, 8.898], [0.307, 8.849, 1.153], [4.878, 3.14, 3.773], [7.982, 1.698, 1.958], [5.513, 10.193, 8.024], [4.872, 9.456, 0.311], [6.931, 5.253, 8.955], [8.807, 9.754, 3.338], [9.352, 7.972, 9.248], [0.137, 2.512, 7.998], [3.403, 1.063, 2.757], [9.883, 1.002, 10.139], [5.395, 3.496, 7.751], [7.193, 5.079, 6.296], [0.01, 8.281, 5.137], [9.352, 1.933, 4.662], [3.929, 5.553, 3.077], [7.895, 3.076, 7.703], [9.66, 0.239, 7.214], [4.134, 7.956, 8.247], [2.292, 0.836, 7.094], [2.47, 1.416, 9.826], [8.723, 6.127, 4.479], [7.724, 8.606, 5.899], [4.256, 1.112, 5.295], [9.226, 4.434, 9.869], [1.894, 4.545, 4.152], [3.092, 3.3, 6.418], [3.907, 5.108, 0.116], [9.478, 6.281, 7.134], [6.845, 7.941, 3.159], [7.867, 9.284, 0.847]], "Si": [[3.901, 7.445, 6.652], [6.828, 2.422, 1.009], [1.567, 8.1, 4.746], [7.923, 7.989, 10.085], [2.323, 5.467, 0.064], [0.648, 8.19, 9.944], [6.764, 4.313, 7.654], [8.777, 5.43, 5.948], [5.218, 8.935, 9.003], [4.708, 1.552, 3.743], [1.947, 0.715, 3.472], [2.312, 5.621, 3.032], [2.922, 1.79, 5.988], [7.835, 5.101, 0.073]], "Ta": [[8.992, 1.847, 6.494], [9.465, 0.157, 1.588], [1.182, 0.918, 8.655], [8.307, 8.039, 4.25]]}}, "structure_relaxed_by_dft": {"cubic_cell_side_angstrom": 10.231, "positions_angstrom": {"Mg": [[3.857, 4.579, 4.961], [0.135, 4.684, 8.109], [9.468, 8.394, 7.044], [3.654, 4.454, 8.003], [3.913, 0.954, 0.727], [0.542, 3.34, 4.543], [4.778, 4.344, 1.804], [6.259, 1.698, 8.029], [8.99, 2.546, 9.453], [6.104, 9.251, 1.986], [7.739, 1.136, 3.932], [5.926, 9.739, 6.051]], "O": [[5.924, 0.528, 3.404], [1.866, 4.695, 8.945], [1.695, 7.058, 3.506], [6.656, 8.121, 9.096], [2.312, 7.725, 6.143], [9.647, 4.034, 6.022], [2.083, 9.474, 4.112], [7.17, 1.88, 9.782], [4.035, 5.826, 6.608], [7.901, 6.591, 0.681], [7.007, 4.101, 1.136], [5.24, 2.298, 1.265], [1.722, 5.15, 1.568], [4.831, 8.27, 5.687], [1.65, 6.971, 10.054], [7.24, 1.202, 6.059], [0.763, 0.984, 2.465], [1.858, 1.785, 4.705], [1.255, 9.253, 8.895], [0.293, 8.851, 1.149], [4.865, 3.139, 3.766], [7.98, 1.696, 1.959], [5.49, 10.194, 7.984], [4.885, 9.482, 0.293], [6.911, 5.231, 8.954], [8.802, 9.74, 3.326], [9.352, 7.985, 9.246], [0.167, 2.518, 8.007], [3.413, 1.021, 2.757], [9.917, 0.976, 10.142], [5.399, 3.464, 7.758], [7.188, 5.065, 6.309], [10.221, 8.279, 5.145], [9.387, 1.924, 4.678], [3.915, 5.573, 3.082], [7.902, 3.057, 7.734], [9.646, 0.262, 7.217], [4.128, 7.96, 8.249], [2.332, 0.834, 7.106], [2.458, 1.459, 9.813], [8.709, 6.128, 4.504], [7.685, 8.62, 5.878], [4.276, 1.097, 5.3], [9.213, 4.431, 9.865], [1.883, 4.555, 4.156], [3.086, 3.303, 6.409], [3.913, 5.136, 0.118], [9.461, 6.296, 7.139], [6.836, 7.939, 3.196], [7.876, 9.262, 0.862]], "Si": [[3.895, 7.448, 6.647], [6.822, 2.421, 1.004], [1.547, 8.076, 4.762], [7.915, 7.989, 10.074], [2.333, 5.465, 0.067], [0.65, 8.189, 9.934], [6.764, 4.286, 7.657], [8.763, 5.432, 5.967], [5.211, 8.943, 8.98], [4.711, 1.551, 3.745], [1.96, 0.683, 3.488], [2.303, 5.622, 3.032], [2.947, 1.793, 5.985], [7.814, 5.093, 0.063]], "Ta": [[8.983, 1.878, 6.496], [9.462, 0.147, 1.591], [1.192, 0.923, 8.638], [8.294, 8.023, 4.269]]}}, "run_times": ["a learned potential's quench at 7 K/ps in LAMMPS, 4 melts to a run, 4 runs (399 to 402 atoms): 3,949 to 3,991 s each on 4 vCPUs (AMD EPYC).", "a learned potential's quench of 6 small cells in LAMMPS (80 atoms): 281 s on 4 vCPUs (Intel Xeon).", "r²SCAN relaxation, 6 runs (78 to 83 atoms): 25 to 115 s each on 16 vCPUs (AMD EPYC, Intel Xeon).", "r²SCAN single point, 6 runs (78 to 83 atoms): 6 to 27 s each on 16 vCPUs (AMD EPYC, Intel Xeon).", "HSE06 single point, 6 runs (78 to 83 atoms): 13 to 38 s each on 16 vCPUs (AMD EPYC, Intel Xeon)."]}